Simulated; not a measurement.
{"formula": "ZrNiGe", "space_group": "F-43m", "property": "orbital make-up of the electronic states", "method": {"name": "r²SCAN, with Löwdin's projections of the states", "program": "our DFT code", "known_error": "In our tests on 61 crystals, our DFT code and VASP agreed within 0.05 eV on a centre and 1 point on a share nine times in ten, but another choice of orbitals often changes a share by 10 to 60% of itself, and typically moves a centre by 0.1 eV, or by 0.3 for an early metal's d and 0.7 for a metal's p."}, "notes": ["Our DFT code projects the states on free atoms' orbitals, made orthogonal by Löwdin's method, and our own script averages over energy, so counts and shares are approximate.", "A shell's centre is the mean energy of the middle 80% of its filled states, over all its element's atoms, and its marks are the means around their 10% and 90% points. Its count includes its share of the bonds, so a formally empty shell has one too.", "Energies are from the valence-band top, and states are counted down to −12 eV, or −17 for Zr 4d, Ge 4s and Ge 4p. A shell may have gaps between its marks, so its centre is a mean and needn't be a level. Weight in a distant band can pull a mark far out, and the centre too.", "The shares of the highest filled and the lowest empty state are means over any states that are degenerate with them. Those within 0.3 eV can differ, since a flatter band nearby can outweigh that state.", "The rest of the states lies in shells that aren't named, such as most elements' outer s, or in no orbital, as between the atoms. Most metals' empty p shells aren't projected on, so their neighbours' counts and shares take in part of that weight.", "The remaining notes are on the crystal's structure and ground state.", "In an intermetallic compound, boride, carbide or silicide of a transition metal, the gap in r²SCAN can be too wide as well as too narrow."], "structure": {"cell": {"a": 5.856}, "sites": [["Zr", "4a", 0, 0, 0], ["Ni", "4c", 0.25, 0.25, 0.25], ["Ge", "4b", 0.5, 0.5, 0.5]], "relaxed_in": "r²SCAN", "starting_structure": "a guess, made by putting other elements into another crystal's structure, and relaxing or resizing it with learned potentials"}, "values": {"filled_shells": {"Zr 4d": {"electrons_per_atom": 3.1, "centre_eV": -2.02, "lower_mark_eV": -5.7, "upper_mark_eV": -0.4}, "Ni 3d": {"electrons_per_atom": 8.8, "centre_eV": -2.01, "lower_mark_eV": -3.2, "upper_mark_eV": -0.9}, "Ge 4s": {"electrons_per_atom": 1.4, "centre_eV": -8.61, "lower_mark_eV": -9.4, "upper_mark_eV": -5.6}, "Ge 4p": {"electrons_per_atom": 3.2, "centre_eV": -2.47, "lower_mark_eV": -4.4, "upper_mark_eV": -0.5}}, "shares_within_0.3_eV_of_the_valence_band_top_percent": {"Zr 4d": 72, "Ge 4p": 15, "Ni 3d": 7, "the rest": 6}, "shares_within_0.3_eV_of_the_conduction_band_bottom_percent": {"Zr 4d": 42, "Ni 3d": 38, "Ge 4p": 17, "the rest": 3}, "shares_of_the_highest_filled_state_percent": {"Zr 4d": 86, "Ge 4p": 7, "Ni 3d": 1, "the rest": 7}, "shares_of_the_lowest_empty_state_percent": {"Ni 3d": 44, "Zr 4d": 39, "Ge 4p": 15, "the rest": 2}}, "ground_state": {"method": "r²SCAN", "program": "our DFT code", "energy_above_hull_meV_per_atom": 0, "magnetic_order": "none"}, "run_times": {"this_property": ["Our DFT code, r²SCAN single point with density of states (3 atoms, 9×9×9 k-mesh, 16×16×16 k-mesh for the density of states): 15 s on 4 vCPUs (AMD EPYC)."]}}